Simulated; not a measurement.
{"series": "added HF, on a rearranged form of fluorinated monoclinic HfO₂(-111), with F", "what_changes": "the coverage", "about": "These values are gathered from the members' own records, and the series may have further members that aren't given here. A pair of members is compared in the methods that have both. The methods disagree on it if two put it in opposite orders, each by more than any stated margin, and it's otherwise too close to tell if one is within that margin. Signs are counted likewise. A percentage is null where the mean size is within the margin. Agreement between methods doesn't show that they're right.", "quantities": [{"quantity": "the mean energy of HF(g) → HF(surface, split or whole), in eV", "methods_and_checks": ["r²SCAN+rVV10, on the lowest structures that a search on learned potentials and DFT's relaxations found. A mean or a change counts from the starting surface. RPBE, rev-vdW-DF2 and HSE06 are single points on the r²SCAN+rVV10 structures and lattice, and of those only rev-vdW-DF2 has dispersion. The cell keeps the untreated lattice, so a modified layer can be strained. Energies have no zero-point, thermal or spin–orbit terms, and none is a barrier. These values haven't been checked against measurements. The starting surface is a rearranged form, which a search with nothing added found below the surface as it was first made."], "members": [{"member": "0.8 per nm², or 1/3 for each (1×1) cell of the unreconstructed face", "note": "Back bonds broken in the cell: 1. Added atoms that lie beneath a neighbour, other than H on N, O or a halogen: 0. Atoms other than H, N, O, S and halogens that lie over 1.2 Å from the starting places that they best match: 1 Hf (up to 3.0 Å). Still whole: 1 of the 1 HF.", "r²SCAN+rVV10": -1.13, "RPBE": -0.44, "rev-vdW-DF2": -0.94, "HSE06": -0.9}, {"member": "1.5 per nm², or 2/3 for each (1×1) cell of the unreconstructed face", "note": "Back bonds broken in the cell: 5 (2 of them to the starting surface's bridging OH, NHₓ or F). Added atoms that lie beneath a neighbour, other than H on N, O or a halogen: 0. Atoms other than H, N, O, S and halogens that lie over 1.2 Å from the starting places that they best match: 2 Hf (up to 2.6 Å). Still whole: 0 of the 2 HF. Formed, and still on the surface: 1 H₂O (1 bonded to an atom of the surface).", "r²SCAN+rVV10": -1.37, "RPBE": -1.0, "rev-vdW-DF2": -1.21, "HSE06": -1.25}, {"member": "3.1 per nm², or 4/3 for each (1×1) cell of the unreconstructed face", "note": "Back bonds broken in the cell: 9 (3 of them to the starting surface's bridging OH, NHₓ or F). Added atoms that lie beneath a neighbour, other than H on N, O or a halogen: 1. Atoms other than H, N, O, S and halogens that lie over 1.2 Å from the starting places that they best match: 2 Hf (up to 3.9 Å; 1 lifted by over 1.5 Å, and at most 2.1). Still whole: 0 of the 4 HF. New bonds among the surface's own atoms: 1 Hf–F. Formed, and still on the surface: 2 H₂O (2 bonded to an atom of the surface).", "r²SCAN+rVV10": -1.38, "RPBE": -0.94, "rev-vdW-DF2": -1.22, "HSE06": -1.2}, {"member": "4.6 per nm², or 2 for each (1×1) cell of the unreconstructed face", "note": "Back bonds broken in the cell: 11 (2 of them to the starting surface's bridging OH, NHₓ or F). Added atoms that lie beneath a neighbour, other than H on N, O or a halogen: 0. Atoms other than H, N, O, S and halogens that lie over 1.2 Å from the starting places that they best match: 2 Hf (up to 4.3 Å; 1 lifted by over 1.5 Å, and at most 2.6). Still whole: 0 of the 6 HF. New bonds among the surface's own atoms: 2 Hf–F. Formed, and still on the surface: 3 H₂O (2 bonded to an atom of the surface).", "r²SCAN+rVV10": -1.31, "RPBE": -0.81, "rev-vdW-DF2": -1.13, "HSE06": -1.11}, {"member": "6.1 per nm², or 8/3 for each (1×1) cell of the unreconstructed face", "note": "Back bonds broken in the cell: 13 (2 of them to the starting surface's bridging OH, NHₓ or F). Added atoms that lie beneath a neighbour, other than H on N, O or a halogen: 1. Atoms other than H, N, O, S and halogens that lie over 1.2 Å from the starting places that they best match: 2 Hf (up to 5.3 Å; 1 lifted by over 1.5 Å, and at most 3.2). Still whole: 0 of the 8 HF. Formed, and still on the surface: 1 H₂O and 2 H₃O⁺.", "r²SCAN+rVV10": -1.26, "RPBE": -0.9, "rev-vdW-DF2": -1.13, "HSE06": -1.11}], "agreement": {"margin": 0.03, "all methods": {"on_each_member's_sign": {"agree": 5, "disagree": 0}, "on_each_pair's_order": {"agree": 8, "disagree": 1, "too_close_to_tell": 1}}, "RPBE against r²SCAN+rVV10": {"on_each_member's_sign": {"agree": 5, "disagree": 0}, "on_each_pair's_order": {"agree": 8, "disagree": 1, "too_close_to_tell": 1}, "mean_difference": 0.472, "mean_absolute_difference_as_percent_of_the_mean_size": 36.6, "mean_absolute_difference_in_changes_between_members_as_percent_of_their_mean_size": 129.5}, "rev-vdW-DF2 against r²SCAN+rVV10": {"on_each_member's_sign": {"agree": 5, "disagree": 0}, "on_each_pair's_order": {"agree": 8, "disagree": 0, "too_close_to_tell": 2}, "mean_difference": 0.164, "mean_absolute_difference_as_percent_of_the_mean_size": 12.7, "mean_absolute_difference_in_changes_between_members_as_percent_of_their_mean_size": 23.0}, "HSE06 against r²SCAN+rVV10": {"on_each_member's_sign": {"agree": 5, "disagree": 0}, "on_each_pair's_order": {"agree": 8, "disagree": 0, "too_close_to_tell": 2}, "mean_difference": 0.176, "mean_absolute_difference_as_percent_of_the_mean_size": 13.6, "mean_absolute_difference_in_changes_between_members_as_percent_of_their_mean_size": 44.3}}}, {"quantity": "the rise of the vacuum level over the slab's inside, in eV", "methods_and_checks": ["r²SCAN+rVV10, on the lowest structures that a search on learned potentials and DFT's relaxations found. A mean or a change counts from the starting surface. RPBE, rev-vdW-DF2 and HSE06 are single points on the r²SCAN+rVV10 structures and lattice, and of those only rev-vdW-DF2 has dispersion. The cell keeps the untreated lattice, so a modified layer can be strained. Energies have no zero-point, thermal or spin–orbit terms, and none is a barrier. These values haven't been checked against measurements. The starting surface is a rearranged form, which a search with nothing added found below the surface as it was first made. A rebuilt layer's shift of levels depends on the structure that its search ended in, which all the methods share. In 76 such layers a second search moved it by a mean 22% (0.24 eV) in r²SCAN+rVV10, and by up to 2 eV, with a change of sign. It moved 78 plain overlayers' shifts by a mean 4%, and seven of those by 0.05 to 0.5 eV."], "members": [{"member": "0.8 per nm², or 1/3 for each (1×1) cell of the unreconstructed face", "r²SCAN+rVV10": -0.36, "RPBE": -0.35, "rev-vdW-DF2": -0.34, "HSE06": -0.4}, {"member": "1.5 per nm², or 2/3 for each (1×1) cell of the unreconstructed face", "r²SCAN+rVV10": -0.28, "RPBE": -0.26, "rev-vdW-DF2": -0.26, "HSE06": -0.32}, {"member": "3.1 per nm², or 4/3 for each (1×1) cell of the unreconstructed face", "r²SCAN+rVV10": -0.92, "RPBE": -0.87, "rev-vdW-DF2": -0.88, "HSE06": -0.98}, {"member": "4.6 per nm², or 2 for each (1×1) cell of the unreconstructed face", "r²SCAN+rVV10": -1.14, "RPBE": -1.08, "rev-vdW-DF2": -1.08, "HSE06": -1.2}, {"member": "6.1 per nm², or 8/3 for each (1×1) cell of the unreconstructed face", "r²SCAN+rVV10": -1.17, "RPBE": -1.13, "rev-vdW-DF2": -1.11, "HSE06": -1.23}], "agreement": {"margin": 0.03, "all methods": {"on_each_member's_sign": {"agree": 5, "disagree": 0}, "on_each_pair's_order": {"agree": 9, "disagree": 0, "too_close_to_tell": 1}}, "RPBE against r²SCAN+rVV10": {"on_each_member's_sign": {"agree": 5, "disagree": 0}, "on_each_pair's_order": {"agree": 9, "disagree": 0, "too_close_to_tell": 1}, "mean_difference": 0.036, "mean_absolute_difference_as_percent_of_the_mean_size": 4.7, "mean_absolute_difference_in_changes_between_members_as_percent_of_their_mean_size": 5.1}, "rev-vdW-DF2 against r²SCAN+rVV10": {"on_each_member's_sign": {"agree": 5, "disagree": 0}, "on_each_pair's_order": {"agree": 9, "disagree": 0, "too_close_to_tell": 1}, "mean_difference": 0.04, "mean_absolute_difference_as_percent_of_the_mean_size": 5.2, "mean_absolute_difference_in_changes_between_members_as_percent_of_their_mean_size": 4.7}, "HSE06 against r²SCAN+rVV10": {"on_each_member's_sign": {"agree": 5, "disagree": 0}, "on_each_pair's_order": {"agree": 9, "disagree": 0, "too_close_to_tell": 1}, "mean_difference": -0.052, "mean_absolute_difference_as_percent_of_the_mean_size": 6.7, "mean_absolute_difference_in_changes_between_members_as_percent_of_their_mean_size": 2.3}}}, {"quantity": "the energy to take off HfF₄(g), in eV", "methods_and_checks": ["r²SCAN+rVV10. Each value is one local removal from the lowest structure that a search found, with ligands from within 5 Å. What stays behind was only relaxed, so a value is an upper bound, and can jump by several eV between members with the atom that was within reach and how well its hole heals. All the methods share those structures, so their agreement doesn't make such a jump a trend in etching. None has been checked against a measurement. RPBE, rev-vdW-DF2 and HSE06 are single points on the r²SCAN+rVV10 structures and lattice, and of those only rev-vdW-DF2 has dispersion. The cell keeps the untreated lattice, so a modified layer can be strained. Energies have no zero-point, thermal or spin–orbit terms, and none is a barrier."], "members": [{"member": "0.8 per nm², or 1/3 for each (1×1) cell of the unreconstructed face", "note": "Bonds cut: 3 Hf–F. It had 4 of its 4 ligands already.", "r²SCAN+rVV10": 2.74, "RPBE": 0.75, "rev-vdW-DF2": 2.1, "HSE06": 1.85}, {"member": "1.5 per nm², or 2/3 for each (1×1) cell of the unreconstructed face", "note": "Bonds cut: 3 Hf–F. It had 4 of its 4 ligands already.", "r²SCAN+rVV10": 2.76, "RPBE": 1.24, "rev-vdW-DF2": 2.23, "HSE06": 2.1}, {"member": "3.1 per nm², or 4/3 for each (1×1) cell of the unreconstructed face", "note": "Bonds cut: 3 Hf–F. It had 4 of its 4 ligands already.", "r²SCAN+rVV10": 2.75, "RPBE": 0.78, "rev-vdW-DF2": 2.14, "HSE06": 1.85}, {"member": "4.6 per nm², or 2 for each (1×1) cell of the unreconstructed face", "note": "Bonds cut: 6 Hf–F and 1 Hf–O. It had 4 of its 4 ligands, but by the net change it left 1 of those behind, and took 1 from other atoms. With the rest in its lowest known form it would be 2.28 eV in r²SCAN+rVV10.", "r²SCAN+rVV10": 2.85, "RPBE": 0.66, "rev-vdW-DF2": 2.12, "HSE06": 1.86}, {"member": "6.1 per nm², or 8/3 for each (1×1) cell of the unreconstructed face", "note": "Bonds cut: 2 Hf–F. It had 4 of its 4 ligands already.", "r²SCAN+rVV10": 2.51, "RPBE": 1.16, "rev-vdW-DF2": 2.04, "HSE06": 1.93}], "agreement": {"margin": 0.03, "all methods": {"on_each_member's_sign": {"agree": 5, "disagree": 0}, "on_each_pair's_order": {"agree": 1, "disagree": 6, "too_close_to_tell": 3}}, "RPBE against r²SCAN+rVV10": {"on_each_member's_sign": {"agree": 5, "disagree": 0}, "on_each_pair's_order": {"agree": 1, "disagree": 6, "too_close_to_tell": 3}, "mean_difference": -1.8, "mean_absolute_difference_as_percent_of_the_mean_size": 66.3, "mean_absolute_difference_in_changes_between_members_as_percent_of_their_mean_size": 307.1}, "rev-vdW-DF2 against r²SCAN+rVV10": {"on_each_member's_sign": {"agree": 5, "disagree": 0}, "on_each_pair's_order": {"agree": 4, "disagree": 1, "too_close_to_tell": 5}, "mean_difference": -0.596, "mean_absolute_difference_as_percent_of_the_mean_size": 21.9, "mean_absolute_difference_in_changes_between_members_as_percent_of_their_mean_size": 90.0}, "HSE06 against r²SCAN+rVV10": {"on_each_member's_sign": {"agree": 5, "disagree": 0}, "on_each_pair's_order": {"agree": 1, "disagree": 4, "too_close_to_tell": 5}, "mean_difference": -0.804, "mean_absolute_difference_as_percent_of_the_mean_size": 29.5, "mean_absolute_difference_in_changes_between_members_as_percent_of_their_mean_size": 151.4}}}, {"quantity": "the energy to take off H₂O(g), in eV", "methods_and_checks": ["r²SCAN+rVV10. Each value is one local removal from the lowest structure that a search found, with ligands from within 5 Å. What stays behind was only relaxed, so a value is an upper bound, and can jump by several eV between members with the atom that was within reach and how well its hole heals. All the methods share those structures, so their agreement doesn't make such a jump a trend in etching. None has been checked against a measurement. RPBE, rev-vdW-DF2 and HSE06 are single points on the r²SCAN+rVV10 structures and lattice, and of those only rev-vdW-DF2 has dispersion. The cell keeps the untreated lattice, so a modified layer can be strained. Energies have no zero-point, thermal or spin–orbit terms, and none is a barrier."], "members": [{"member": "1.5 per nm², or 2/3 for each (1×1) cell of the unreconstructed face", "note": "Bonds cut: 1 Hf–O. It had 2 of its 2 ligands already. With the rest in its lowest known form it would be 1.42 eV in r²SCAN+rVV10.", "r²SCAN+rVV10": 1.66, "RPBE": 0.51, "rev-vdW-DF2": 1.36, "HSE06": 1.2}, {"member": "3.1 per nm², or 4/3 for each (1×1) cell of the unreconstructed face", "note": "Bonds cut: 1 Hf–O. It had 2 of its 2 ligands already.", "r²SCAN+rVV10": 1.44, "RPBE": 0.48, "rev-vdW-DF2": 1.2, "HSE06": 1.03}, {"member": "4.6 per nm², or 2 for each (1×1) cell of the unreconstructed face", "note": "Bonds cut: none. It had 2 of its 2 ligands already.", "r²SCAN+rVV10": 1.1, "RPBE": 0.58, "rev-vdW-DF2": 1.0, "HSE06": 0.87}, {"member": "6.1 per nm², or 8/3 for each (1×1) cell of the unreconstructed face", "note": "Bonds cut: 1 O–H. It had 2 of its 2 ligands already.", "r²SCAN+rVV10": 1.18, "RPBE": 0.76, "rev-vdW-DF2": 1.1, "HSE06": 1.0}], "agreement": {"margin": 0.03, "all methods": {"on_each_member's_sign": {"agree": 4, "disagree": 0}, "on_each_pair's_order": {"agree": 1, "disagree": 4, "too_close_to_tell": 1}}, "RPBE against r²SCAN+rVV10": {"on_each_member's_sign": {"agree": 4, "disagree": 0}, "on_each_pair's_order": {"agree": 1, "disagree": 4, "too_close_to_tell": 1}, "mean_difference": -0.762, "mean_absolute_difference_as_percent_of_the_mean_size": 56.7, "mean_absolute_difference_in_changes_between_members_as_percent_of_their_mean_size": 135.6}, "rev-vdW-DF2 against r²SCAN+rVV10": {"on_each_member's_sign": {"agree": 4, "disagree": 0}, "on_each_pair's_order": {"agree": 6, "disagree": 0}, "mean_difference": -0.18, "mean_absolute_difference_as_percent_of_the_mean_size": 13.4, "mean_absolute_difference_in_changes_between_members_as_percent_of_their_mean_size": 41.2}, "HSE06 against r²SCAN+rVV10": {"on_each_member's_sign": {"agree": 4, "disagree": 0}, "on_each_pair's_order": {"agree": 5, "disagree": 0, "too_close_to_tell": 1}, "mean_difference": -0.32, "mean_absolute_difference_as_percent_of_the_mean_size": 23.8, "mean_absolute_difference_in_changes_between_members_as_percent_of_their_mean_size": 52.6}}}]}